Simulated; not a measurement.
{"formula": "Mn5Te8", "space_group": "C2/m", "property": "plasma frequency and Fermi velocity", "method": {"name": "r²SCAN+rVV10", "program": "The DFT code and BoltzTraP2 26.3.1", "known_error": "In our tests on 28 metals, its plasma frequencies missed the measured ones by 13% in the median and were mostly too high, most of all in the magnets Fe and FeSn, at 1.7 and 2.6 times the measured."}, "notes": ["BoltzTraP2 interpolated the bands from 10676 irreducible k-points. The sums over the Fermi surface are at 300 K, without spin–orbit coupling. The plasma frequency is Drude's, unscreened. All electrons are taken to have one mean free path λ, which isn't calculated. Correlations that make electrons heavier are left out.", "These are the figures of the magnetic order that is given, and can change much with that order.", "The remaining notes are on the crystal's structure and ground state.", "r²SCAN+rVV10 can give a metal moments that are too large, or that the real one lacks, and can choose the wrong order.", "r²SCAN's large moments on Mn made several metals' volumes over 5% too large in our tests."], "values": {"plasma_frequency_eV": 3.07, "rms_fermi_velocity_1e5_m_per_s": 5.02, "resistivity_times_mean_free_path_1e-16_ohm_m2": 28.4, "lowest_plasma_frequency_eV": 2.72, "highest_plasma_frequency_eV": 3.41, "resistivity_times_mean_free_path_along_best_axis_1e-16_ohm_m2": 23.9, "resistivity_times_mean_free_path_along_worst_axis_1e-16_ohm_m2": 33.1, "spin_polarisation_of_current_percent": 90}, "structure": {"cell": {"a": 12.175, "b": 8.019, "c": 9.164, "beta": 131.03}, "sites": [["Mn", "2a", 0, 0, 0], ["Mn", "4h", 0, 0.266, 0.5], ["Mn", "4i", 0.2653, 0, 0.0113], ["Te", "4i", 0.0294, 0, 0.3312], ["Te", "4i", 0.4488, 0, 0.6659], ["Te", "8j", 0.2071, 0.2495, 0.1711]], "relaxed_in": "r²SCAN+rVV10", "starting_structure": "a guess, made by putting other elements into another crystal's structure, and relaxing or resizing it with learned potentials"}, "ground_state": {"method": "r²SCAN+rVV10", "program": "dft", "energy_above_hull_meV_per_atom": 10, "magnetic_order": "ferromagnetic"}, "notes_on_the_results": {"notes": ["The plasma frequency is 3.41 eV at 8° from a, 3.03 along b and 2.72 at 8° from the normal to the ab plane, with a root mean square of 3.07.", "The resistivity times λ is 23.9 × 10⁻¹⁶ Ω m² at 9° from a, 29.8 along b and 33.1 at 9° from the normal to the ab plane, with a harmonic mean of 28.4.", "The mean plasma frequency is 2.99 eV for the majority spin and 0.69 eV for the minority spin, which add in squares. In these sums the two spins have 0.36 and 0.01 states per eV and atom, with root-mean-square velocities of 4.99 and 5.74 × 10⁵ m/s. With one relaxation time, the current's spin polarisation is 90%, in favour of the majority spin."]}, "run_times": {"this_property": ["r²SCAN+rVV10 single point with band energies, 47 runs (13 atoms, 256 k-points, spin-polarised): from 43 s (bands at 72 k-points) to 96 s (bands at 427 k-points) on 16 vCPUs (AMD EPYC), summing to 52 min.", "BoltzTraP2, band interpolation and Boltzmann transport, 4 runs (13 atoms, 14 bands): from 4 s (72 irreducible k-points) to 15 s (1,379 irreducible k-points) on 4 vCPUs (AMD EPYC), summing to 32 s.", "BoltzTraP2, band interpolation and Boltzmann transport, 2 runs (13 atoms, 14 bands): 46 s (3,876 irreducible k-points) and 5.2 min (10,676 irreducible k-points) on 32 vCPUs (Intel Xeon).", "Together these used 17 vCPU-hours."]}}